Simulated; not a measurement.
{"formula": "Sc2Ir3Al9", "space_group": "Cmcm", "property": "Bader charges", "method": {"name": "r²SCAN, with Bader's analysis of the density", "program": "our DFT code", "known_error": "In our tests on over 100 crystals, our DFT code's and VASP's mean charges of an element differed by 0.01 e in the median, and by about 0.3 e at most, in perchlorates, where our DFT code's match a calculation with all the electrons."}, "notes": ["Sites are numbered by element in the order of the structure's list, and are given only where an element's atoms differ by 0.05 e or more.", "A Bader charge is not an oxidation state: in a salt it's usually smaller, and in an alloy it also counts how the atoms share the space.", "Our own script averages the atoms' charges, and gives any maximum of the density on a bond between two like atoms of a non-metal or metalloid to those atoms.", "Electrons between the atoms, as in an electride, count as an atom's unless the density has a maximum there.", "The values leave out spin–orbit coupling."], "structure": {"cell": {"a": 12.848, "b": 7.461, "c": 9.272}, "sites": [["Sc", "8g", 0.1616, 0.1665, 0.25], ["Ir", "4a", 0, 0, 0], ["Ir", "8e", 0.3277, 0, 0], ["Al", "4c", 0, 0.8745, 0.25], ["Al", "8f", 0, 0.3316, 0.0567], ["Al", "8g", 0.1063, 0.554, 0.25], ["Al", "16h", 0.168, 0.1669, 0.5758]], "relaxed_in": "r²SCAN", "starting_structure": "a guess, made by putting other elements into another crystal's structure, and relaxing or resizing it with learned potentials"}, "values": {"mean_charges_e": {"Sc": 1.5, "Ir": -5.3, "Al": 1.43}, "charges_of_unlike_sites_e": {"Ir1": -5.36, "Ir2": -5.27, "Al1": 1.13, "Al2": 1.63, "Al3": 1.13, "Al4": 1.56}, "mean_basin_volumes_Å3": {"Sc": 11.8, "Ir": 39.1, "Al": 9.0}}, "ground_state": {"method": "r²SCAN", "program": "our DFT code", "energy_above_hull_meV_per_atom": 0, "magnetic_order": "none"}, "run_times": {"this_property": ["Our DFT code, r²SCAN single point with Bader charges (28 atoms, 192 k-points): 42 s on 16 vCPUs (AMD EPYC)."]}}